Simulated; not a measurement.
{"formula": "Zr4Ru7P6", "space_group": "Im-3m", "property": "orbital make-up of the electronic states", "method": {"name": "r²SCAN, with Löwdin's projections of the states", "program": "our DFT code", "known_error": "In our tests on 61 crystals, our DFT code and VASP agreed within 0.05 eV on a centre and 1 point on a share nine times in ten, but another choice of orbitals often changes a share by 10 to 60% of itself, and typically moves a centre by 0.1 eV, or by 0.3 for an early metal's d and 0.7 for a metal's p."}, "notes": ["Our DFT code projects the states on free atoms' orbitals, made orthogonal by Löwdin's method, and our own script averages over energy, so counts and shares are approximate.", "A shell's centre is the mean energy of the middle 80% of its filled states, over all its element's atoms, and its marks are the means around their 10% and 90% points. Its count includes its share of the bonds, so a formally empty shell has one too.", "Energies are from the Fermi level, and states are counted down to −12 eV, or −17 for Zr 4d and P 3p. A shell may have gaps between its marks, so its centre is a mean and needn't be a level. Weight in a distant band can pull a mark far out, and the centre too.", "Densities of states are of both spins, and are converged to about 5%, except beside narrow peaks and in dips. Those at the Fermi level are averaged over about 0.1 eV, so beside a steep edge they take in its tail.", "The rest of the states lies in shells that aren't named, such as most elements' outer s, or in no orbital, as between the atoms. Most metals' empty p shells aren't projected on, so their neighbours' counts and shares take in part of that weight."], "structure": {"cell": {"a": 7.938}, "sites": [["Zr", "8c", 0.25, 0.25, 0.25], ["Ru", "2a", 0, 0, 0], ["Ru", "12d", 0.25, 0, 0.5], ["P", "12e", 0.3201, 0, 0]], "relaxed_in": "r²SCAN", "starting_structure": "a guess, made by putting other elements into a known structure and scaling its cell"}, "values": {"filled_shells": {"Zr 4d": {"electrons_per_atom": 3.0, "centre_eV": -3.42, "lower_mark_eV": -7.7, "upper_mark_eV": -0.7}, "Ru 4d": {"electrons_per_atom": 7.3, "centre_eV": -2.97, "lower_mark_eV": -5.9, "upper_mark_eV": -0.8}, "P 3p": {"electrons_per_atom": 3.5, "centre_eV": -4.97, "lower_mark_eV": -6.9, "upper_mark_eV": -1.9}}, "states_at_the_fermi_level_per_eV_per_atom": 0.35, "mean_states_per_eV_per_atom_in_ranges_from_the_fermi_level": {"−1.5 to 0 eV": 0.62, "−0.3 to 0 eV": 0.77, "0 to 0.3 eV": 0.15, "0 to 1.5 eV": 0.48}, "shares_at_the_fermi_level_percent": {"Ru 4d": 75, "Zr 4d": 13, "P 3p": 6, "the rest": 6}, "states_at_the_fermi_level_per_eV_per_atom_of_its_element": {"Zr 4d": 0.19, "Ru 4d": 0.64, "P 3p": 0.059}}, "ground_state": {"method": "r²SCAN", "program": "our DFT code", "energy_above_hull_meV_per_atom": 40, "magnetic_order": "none"}, "notes_on_the_results": {"notes": ["Within 1.5 eV of the Fermi level the density of states, per eV and atom and averaged over about 0.1 eV, is highest (1.35) at +1.45 eV. Within 1.5 eV of the Fermi level it is lowest (0.13) at +0.20 eV."]}, "run_times": {"this_property": ["Our DFT code, r²SCAN single point with density of states (17 atoms, 7×7×7 k-mesh, 12×12×12 k-mesh for the density of states): 18 s on 16 vCPUs (AMD EPYC)."]}}